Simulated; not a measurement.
{"series": "Paramagnetic pairs with Si on a site of B in cubic BN, at the charge -1", "what_changes": "its partner (a small v is a vacancy)", "about": "These values are gathered from the members' own records, and the series may have further members that aren't given here. A pair of members is compared in the methods that have both. The methods disagree on it if two put it in opposite orders, each by more than any stated margin, and it's otherwise too close to tell if one is within that margin. Signs are counted likewise. A percentage is null where the mean size is within the margin. Agreement between methods doesn't show that they're right.", "quantities": [{"quantity": "the principal hyperfine coupling of ¹¹B, for the shell and along the axis where it's largest in HSE06, in MHz", "methods_and_checks": ["These are calculated by DFT in VASP, in HSE06, a dielectric-dependent PBE0, r²SCAN and PBEsol, all at HSE06's static structure, with no spin–orbit coupling. Even in the hybrids, a small isotropic part can be off by tens of per cent or more for that reason, as each record's tests on radicals show. Each cell has one k-point. For the same spin density a coupling goes as 1/S. Against measured couplings, HSE06's median error in size was 7% for nuclei other than transition-metal guests' own, which passed our check, and 39% for those, which missed it: d³ and d⁵ ions were too small, and the d⁷ and d⁸ ions of Co, Ni and Cu too large."], "members": [{"member": "v_B, S = 1/2", "HSE06": -24.1, "DD-PBE0": -23.5, "r²SCAN": -26.3, "PBEsol": -15.9}, {"member": "v_N, S = 1/2", "HSE06": 245.0, "DD-PBE0": 243.0, "r²SCAN": 271.0, "PBEsol": 211.0}], "agreement": {"margin": 1.0, "all methods": {"on_each_member's_sign": {"agree": 2, "disagree": 0}, "on_each_pair's_order": {"agree": 1, "disagree": 0}}, "DD-PBE0 against HSE06": {"on_each_member's_sign": {"agree": 2, "disagree": 0}, "on_each_pair's_order": {"agree": 1, "disagree": 0}, "mean_difference": -0.7, "mean_absolute_difference_as_percent_of_the_mean_size": 1.0, "mean_absolute_difference_in_changes_between_members_as_percent_of_their_mean_size": 1.0}, "r²SCAN against HSE06": {"on_each_member's_sign": {"agree": 2, "disagree": 0}, "on_each_pair's_order": {"agree": 1, "disagree": 0}, "mean_difference": 11.9, "mean_absolute_difference_as_percent_of_the_mean_size": 10.5, "mean_absolute_difference_in_changes_between_members_as_percent_of_their_mean_size": 10.5}, "PBEsol against HSE06": {"on_each_member's_sign": {"agree": 2, "disagree": 0}, "on_each_pair's_order": {"agree": 1, "disagree": 0}, "mean_difference": -12.9, "mean_absolute_difference_as_percent_of_the_mean_size": 15.7, "mean_absolute_difference_in_changes_between_members_as_percent_of_their_mean_size": 15.7}}}, {"quantity": "the principal hyperfine coupling of ¹⁴N, for the shell and along the axis where it's largest in HSE06, in MHz", "methods_and_checks": ["These are calculated by DFT in VASP, in HSE06, a dielectric-dependent PBE0, r²SCAN and PBEsol, all at HSE06's static structure, with no spin–orbit coupling. Even in the hybrids, a small isotropic part can be off by tens of per cent or more for that reason, as each record's tests on radicals show. Each cell has one k-point. For the same spin density a coupling goes as 1/S. Against measured couplings, HSE06's median error in size was 7% for nuclei other than transition-metal guests' own, which passed our check, and 39% for those, which missed it: d³ and d⁵ ions were too small, and the d⁷ and d⁸ ions of Co, Ni and Cu too large."], "members": [{"member": "v_B, S = 1/2", "HSE06": 132.0, "DD-PBE0": 129.0, "r²SCAN": 144.0, "PBEsol": 91.9}, {"member": "v_N, S = 1/2", "HSE06": 20.0, "DD-PBE0": 20.0, "r²SCAN": 20.7, "PBEsol": 20.3}], "agreement": {"margin": 1.0, "all methods": {"on_each_member's_sign": {"agree": 2, "disagree": 0}, "on_each_pair's_order": {"agree": 1, "disagree": 0}}, "DD-PBE0 against HSE06": {"on_each_member's_sign": {"agree": 2, "disagree": 0}, "on_each_pair's_order": {"agree": 1, "disagree": 0}, "mean_difference": -1.5, "mean_absolute_difference_as_percent_of_the_mean_size": 2.0, "mean_absolute_difference_in_changes_between_members_as_percent_of_their_mean_size": 2.7}, "r²SCAN against HSE06": {"on_each_member's_sign": {"agree": 2, "disagree": 0}, "on_each_pair's_order": {"agree": 1, "disagree": 0}, "mean_difference": 6.35, "mean_absolute_difference_as_percent_of_the_mean_size": 8.4, "mean_absolute_difference_in_changes_between_members_as_percent_of_their_mean_size": 10.1}, "PBEsol against HSE06": {"on_each_member's_sign": {"agree": 2, "disagree": 0}, "on_each_pair's_order": {"agree": 1, "disagree": 0}, "mean_difference": -19.9, "mean_absolute_difference_as_percent_of_the_mean_size": 26.6, "mean_absolute_difference_in_changes_between_members_as_percent_of_their_mean_size": 36.1}}}]}